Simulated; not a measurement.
{"formula": "La5RuSi2", "space_group": "Pbam", "property": "Bader charges", "method": {"name": "r²SCAN, with Bader's analysis of the density", "program": "our DFT code", "known_error": "In our tests on over 100 crystals, our DFT code's and VASP's mean charges of an element differed by 0.01 e in the median, and by about 0.3 e at most, in perchlorates, where our DFT code's match a calculation with all the electrons."}, "notes": ["Sites are numbered by element in the order of the structure's list, and are given only where an element's atoms differ by 0.05 e or more.", "A Bader charge is not an oxidation state: in a salt it's usually smaller, and in an alloy it also counts how the atoms share the space.", "Our own script averages the atoms' charges, and gives any maximum of the density on a bond between two like atoms of a non-metal or metalloid to those atoms.", "Electrons between the atoms, as in an electride, count as an atom's unless the density has a maximum there."], "structure": {"cell": {"a": 8.073, "b": 12.158, "c": 4.655}, "sites": [["La", "2a", 0, 0, 0], ["La", "4g", 0.1363, 0.2964, 0], ["La", "4h", 0.1968, 0.5708, 0.5], ["Ru", "2c", 0, 0.5, 0], ["Si", "4h", 0.0794, 0.8313, 0.5]], "relaxed_in": "r²SCAN", "starting_structure": "a guess, made by putting other elements into another crystal's structure, and relaxing or resizing it with learned potentials"}, "values": {"mean_charges_e": {"La": 1.14, "Ru": -1.9, "Si": -1.91}, "charges_of_unlike_sites_e": {"La1": 1.05, "La2": 1.22, "La3": 1.11}, "mean_basin_volumes_Å3": {"La": 25.5, "Ru": 31.5, "Si": 34.8}}, "ground_state": {"method": "r²SCAN", "program": "our DFT code", "energy_above_hull_meV_per_atom": 0, "magnetic_order": "none"}, "run_times": {"this_property": ["Our DFT code, r²SCAN single point with Bader charges (16 atoms, 192 k-points): 22 s on 16 vCPUs (AMD EPYC)."]}}